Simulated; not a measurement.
{"material": "Fm-3m NdS(100) on Cmcm Ta₃N₅(001)", "family": "metals on semiconductors and insulators", "design": {"substrate": "Ta3N5", "film": "NdS", "fit": 1}, "method": "One abrupt interface between two stoichiometric slabs in vacuum, at 0 K, with the film strained to the substrate. Indices are on the axes of each space group's standard setting. Each crystal was relaxed beforehand in r²SCAN+rVV10 in VASP. The learned potential PET-MAD ranked its faces and endings, and with D3 chose the arrangement, and but for magnetic metals and some other magnets set the film's thinning and inner displacements and each slab's far face, which DFT holds as they are. r²SCAN+rVV10 in our DFT code (PAW, 480 eV, dipole correction) relaxed up to 6 Å on each side of the interface, and the same atoms of each slab alone, for up to three pairs of endings. The values are those of the pair with the highest work of separation less the cost of its two cuts, which is the potential's less what the bare slabs gain in DFT. Band edges are those of the unstrained bulk crystals in HSE06, plus any spin–orbit shift from r²SCAN in VASP, lined up by the atoms' potentials in each slab's middle, and followed to the interface along any field there.", "check_against_measurements": {"summary": "The barriers were compared with published measurements on 249 pairs, whatever face was measured and with a pair's two barriers related by its measured gap, and were 0.45 eV off for electrons and 0.53 for holes (root mean square), with the largest misses on wide gaps. Their differences between two substrates under one metal beat predicting none, though for electrons only narrowly without the gaps of over 5 eV, but those between two metals on one substrate didn't: they were 0.44 eV off against 0.38, though 70% of those measured at 0.2 eV or more had the right sign. The works were compared with those of 62 pairs, mostly from liquid drops on ceramics or glass and then raised by 28% (the median by which the solid metals' calculated surface energies exceed their liquids' measured surface tensions), and were 0.76 J/m² too high on average, most of all on nitrides, SiC and diamond, and their differences were worse than predicting none (1.04 against 0.54 J/m²). The dipole is unchecked. Where two metals' barriers were calculated to differ by 0.65 eV or more, the measured difference was typically a third of that, so a ranking of metals is the calculation's, and may not hold in real contacts. The 25 electron barriers that were calculated at 0.6 eV or less, with 1.5 eV or more for holes, were 0.5 eV too low on average. About a fifth of the library was added after this comparison: most of its magnets, ordered alloys and semimetals, every crystal of over 24 atoms, and those with Pr, Nd or a noble gas. Eleven electron barriers with those metals, seven of them Cr's, were then 0.77 eV off, or 0.43 without Cr on BN, which was 2.2 eV too low. Three more were stopped unfinished.", "properties": {"electron barrier": {"bar": "missed, with an error in a change of substrate of 0.63 eV, against a bar of 0.40 and 1.31 for predicting no change", "least_change_taken_as_resolved": "0.65 eV"}, "hole barrier": {"bar": "missed, with an error in a change of substrate of 0.80 eV, against a bar of 0.40 and 1.71 for predicting no change", "least_change_taken_as_resolved": "0.8 eV"}}, "failed": {"a barrier's change between two metals on one substrate": "an error of 0.44 eV, against a bar of 0.40 and 0.38 for predicting no change", "work of separation": "an error in a change of 1.04 J/m², against a bar of 0.45 and 0.54 for predicting no change"}}, "warnings": ["The 4f electrons of Nd are held in the core, as for a trivalent atom, by pslibrary's PAW files with an added f projector that was set by agreement with VASP.", "Nothing tests how far the two crystals would react in time, or whether this interface could be grown. Other faces, endings or oxygen contents can give very different values."], "caution": "Some of these results are doubtful; see the notes after them.", "substrate": {"formula": "Ta3N5", "space_group": "Cmcm", "lattice_lengths_A": [3.874, 10.24, 10.272], "face": "(001)", "cells_in_the_ending": 1, "outer_planes_before_relaxing": "TaN, N at 0.6 Å, TaN at 2.0 Å", "on_the_relaxed_bare_face": "each element's outermost atom lies at a depth of 0.0 Å for N and 0.2 Å for Ta", "hse06_gap_eV": 2.24, "r2scan_rvv10_gap_without_spin_orbit_coupling_eV": 1.58, "spin_orbit_coupling_included": true, "bare_ionisation_energy_eV": 5.39, "bare_electron_affinity_eV": 3.15}, "film": {"formula": "NdS", "space_group": "Fm-3m", "lattice_lengths_A": [5.735, 5.735, 5.735], "face": "(100)", "cells_in_the_ending": 1, "outer_planes_before_relaxing": "NdS, NdS at 2.9 Å", "on_the_relaxed_bare_face": "each element's outermost atom lies at a depth of 0.0 Å for S and 0.4 Å for Nd", "note": "The lattice lengths are the unstrained crystal's, and the bare levels the strained film's.", "bare_work_function_eV": 2.43}, "fit": "5 cells of NdS(100) on 4 of Ta₃N₅(001), with [011] along [100], in 79.3 Å² and 210 atoms; the film is strained by +1.0% and −4.5% in the plane and +0.4% along its normal", "values": {"electron_barrier_eV": -0.05, "hole_barrier_eV": 2.29, "work_of_separation_J_per_m2": 1.77, "shortest_distance_across_A": 2.35, "interface_dipole_eV": -0.67}, "standard_errors": {"electron_barrier_eV": 0.2, "hole_barrier_eV": 0.2, "interface_dipole_eV": 0.2}, "definitions": {"electron_barrier_eV": "The substrate's conduction edge less the Fermi level.", "hole_barrier_eV": "The Fermi level less the substrate's valence edge.", "work_of_separation_J_per_m2": "The energy to part the interface into two relaxed slabs, with the film still strained.", "shortest_distance_across_A": "The shortest distance between an atom of the substrate and one of the film.", "interface_dipole_eV": "How far joining raises the film's levels against the substrate's, from where a common vacuum level puts them.", "standard_errors": "Rough allowances for tied endings, a field in a slab, charge in r²SCAN's bands or a semimetal's gap on the k-mesh. They aren't statistical, and leave out the method's own error."}, "search": ["the learned potential PET-MAD, with D3's dispersion, relaxed 32 placings, and has a work of separation of 1.81 J/m² for this one", "Ta₃N₅ ends, before relaxing and in one cell of its face, in TaN, N at 0.6 Å, TaN at 2.0 Å", "NdS ends, before relaxing and in one cell of its face, in NdS, NdS at 2.9 Å", "the potential has no spin, and was given La in place of Nd"], "other_endings": [], "bonding": "shortest distance across 2.35 Å (Nd–N, the film's atom first); contacts within 1.17 times their covalent radii and 0.7 Å of both atoms' shortest: Nd–N 13.9 per nm² at 2.35–2.62 Å, Nd–Ta 1.3 per nm² at 3.20 Å", "structure": {"cell_A": [[3.874, 0.0, 0.0], [0.0, 20.481, 0.0], [0.0, 0.0, 51.84]], "symbols": "Ta N N Ta N N N Ta Ta N N Ta N N N Ta Ta N N Ta N N N Ta Ta N N Ta N N N Ta Ta N N Ta N N N Ta Ta N N Ta N N N Ta Ta N N Ta N N N Ta Ta N N Ta N N N Ta Ta N N Ta N N N Ta Ta N N Ta N N N Ta Ta N N Ta N N N Ta Ta N N Ta N N N Ta Ta N N Ta N N N Ta Ta N N Ta N N N Ta Ta N N Ta N N N Ta Ta N N Ta N N N Ta Ta N N Ta N N N Ta Ta N N Ta N N N Ta Ta N N Ta N N N Ta Ta N N Ta N N N Ta Nd S Nd S Nd S Nd S Nd S Nd S Nd S Nd S Nd S Nd S Nd S Nd S Nd S Nd S Nd S Nd S Nd S Nd S Nd S Nd S Nd S Nd S Nd S Nd S Nd S", "substrate_atoms": 160, "positions_from_the_learned_potential_A": [[3.87, 11.7, 6.79], [1.93, 12.26, 6.52], [1.94, 15.06, 7.25], [1.94, 13.48, 8.35], [3.87, 12.75, 8.46], [1.94, 14.9, 9.86], [1.94, 12.23, 10.26], [0.0, 11.62, 10.46], [1.94, 13.99, 11.67], [0.0, 13.4, 11.81], [0.0, 10.72, 12.28], [0.0, 12.26, 13.62], [1.94, 12.93, 13.62], [0.0, 10.72, 14.97], [0.0, 13.4, 15.43], [1.94, 13.99, 15.57], [3.87, 11.61, 16.81], [1.94, 12.2, 16.95], [1.94, 14.88, 17.41], [1.94, 13.34, 18.76], [0.0, 12.67, 18.76], [1.94, 14.88, 20.1], [1.94, 12.2, 20.57], [3.87, 11.61, 20.71], [1.94, 13.99, 21.94], [0.0, 13.4, 22.08], [0.0, 10.72, 22.55], [0.0, 12.26, 23.89], [1.94, 12.93, 23.89], [0.0, 10.72, 25.24], [0.0, 13.4, 25.71], [1.94, 13.99, 25.85], [3.8, 11.66, 27.04], [1.84, 12.26, 27.23], [1.96, 14.93, 27.97], [1.69, 12.93, 29.35], [3.64, 12.32, 29.09], [1.65, 14.26, 30.82], [1.62, 11.45, 30.79], [3.53, 10.92, 30.63], [1.93, 16.82, 6.79], [3.87, 17.38, 6.52], [3.87, 20.18, 7.25], [3.87, 18.6, 8.35], [1.94, 17.87, 8.46], [0.0, 20.02, 9.86], [3.87, 17.35, 10.26], [1.94, 16.74, 10.46], [0.0, 19.11, 11.67], [1.94, 18.52, 11.81], [1.94, 15.84, 12.28], [1.94, 17.38, 13.62], [0.0, 18.05, 13.62], [1.94, 15.84, 14.97], [1.94, 18.52, 15.43], [0.0, 19.11, 15.57], [1.94, 16.73, 16.81], [0.0, 17.32, 16.95], [3.87, 20.0, 17.41], [3.87, 18.46, 18.76], [1.94, 17.79, 18.76], [3.87, 20.0, 20.1], [0.0, 17.32, 20.57], [1.94, 16.73, 20.71], [0.0, 19.11, 21.94], [1.94, 18.52, 22.08], [1.94, 15.84, 22.55], [1.94, 17.38, 23.89], [0.0, 18.05, 23.89], [1.94, 15.84, 25.24], [1.94, 18.52, 25.71], [0.0, 19.11, 25.85], [1.93, 16.84, 26.97], [3.87, 17.4, 27.17], [3.79, 20.14, 28.02], [3.87, 18.25, 29.26], [1.93, 17.79, 28.95], [3.79, 19.5, 30.78], [0.0, 16.45, 30.31], [2.04, 15.81, 29.71], [3.87, 1.46, 6.79], [1.93, 2.02, 6.52], [1.94, 4.82, 7.25], [1.94, 3.24, 8.35], [3.87, 2.51, 8.46], [1.94, 4.66, 9.86], [1.94, 1.99, 10.26], [0.0, 1.38, 10.46], [1.94, 3.75, 11.67], [0.0, 3.16, 11.81], [0.0, 0.48, 12.28], [0.0, 2.02, 13.62], [1.94, 2.69, 13.62], [0.0, 0.48, 14.97], [0.0, 3.16, 15.43], [1.94, 3.75, 15.57], [3.87, 1.37, 16.81], [1.94, 1.96, 16.95], [1.94, 4.64, 17.41], [1.94, 3.1, 18.76], [0.0, 2.43, 18.76], [1.94, 4.64, 20.1], [1.94, 1.96, 20.57], [3.87, 1.37, 20.71], [1.94, 3.75, 21.94], [0.0, 3.16, 22.08], [0.0, 0.48, 22.55], [0.0, 2.02, 23.89], [1.94, 2.69, 23.89], [0.0, 0.48, 25.24], [0.0, 3.16, 25.71], [1.94, 3.75, 25.85], [0.04, 1.47, 26.95], [1.95, 1.96, 27.18], [1.94, 4.64, 27.72], [1.93, 3.13, 29.02], [0.0, 2.59, 28.88], [2.39, 4.25, 30.66], [1.79, 1.19, 30.26], [3.67, 0.68, 29.72], [1.93, 6.58, 6.79], [3.87, 7.14, 6.52], [3.87, 9.94, 7.25], [3.87, 8.36, 8.35], [1.94, 7.63, 8.46], [0.0, 9.78, 9.86], [3.87, 7.11, 10.26], [1.94, 6.5, 10.46], [0.0, 8.87, 11.67], [1.94, 8.28, 11.81], [1.94, 5.6, 12.28], [1.94, 7.14, 13.62], [0.0, 7.81, 13.62], [1.94, 5.6, 14.97], [1.94, 8.28, 15.43], [0.0, 8.87, 15.57], [1.94, 6.49, 16.81], [0.0, 7.08, 16.95], [3.87, 9.76, 17.41], [3.87, 8.22, 18.76], [1.94, 7.55, 18.76], [3.87, 9.76, 20.1], [0.0, 7.08, 20.57], [1.94, 6.49, 20.71], [0.0, 8.87, 21.94], [1.94, 8.28, 22.08], [1.94, 5.6, 22.55], [1.94, 7.14, 23.89], [0.0, 7.81, 23.89], [1.94, 5.6, 25.24], [1.94, 8.28, 25.71], [0.0, 8.87, 25.85], [2.04, 6.48, 27.03], [0.09, 7.05, 27.21], [0.13, 9.74, 27.76], [0.26, 8.22, 28.97], [2.16, 7.42, 29.01], [3.59, 8.99, 30.72], [0.53, 6.46, 30.97], [2.49, 6.19, 30.61], [1.11, 16.41, 45.04], [3.05, 14.36, 45.32], [3.05, 14.35, 42.21], [1.11, 16.4, 42.19], [1.11, 16.4, 39.24], [3.05, 14.35, 39.24], [3.07, 14.36, 36.39], [1.12, 12.31, 36.18], [1.1, 16.33, 32.72], [3.15, 14.53, 33.6], [1.11, 12.31, 45.04], [3.05, 10.26, 45.32], [3.05, 10.26, 42.21], [1.11, 12.31, 42.19], [1.11, 12.3, 39.24], [3.05, 10.25, 39.24], [3.05, 10.26, 36.27], [1.09, 8.2, 36.08], [1.28, 12.55, 32.91], [3.05, 10.4, 33.36], [1.11, 8.21, 45.04], [3.05, 6.17, 45.32], [3.05, 6.16, 42.21], [1.11, 8.21, 42.19], [1.11, 8.21, 39.24], [3.05, 6.16, 39.24], [3.02, 6.16, 36.27], [1.09, 4.1, 36.15], [0.83, 8.25, 32.73], [2.66, 6.07, 33.3], [1.11, 4.12, 45.04], [3.05, 2.07, 45.32], [3.05, 2.07, 42.21], [1.11, 4.12, 42.19], [1.11, 4.11, 39.24], [3.05, 2.06, 39.24], [3.05, 2.06, 36.22], [1.13, 0.01, 36.2], [0.7, 4.05, 32.35], [3.14, 1.88, 33.3], [1.11, 0.02, 45.04], [3.05, 18.45, 45.32], [3.05, 18.45, 42.21], [1.11, 0.02, 42.19], [1.11, 0.01, 39.24], [3.05, 18.45, 39.24], [3.07, 18.45, 36.33], [1.14, 16.41, 36.23], [1.48, 20.29, 32.43], [3.13, 18.28, 33.5]], "relaxed_positions_A": [[3.87, 11.7, 6.79], [1.93, 12.26, 6.52], [1.94, 15.06, 7.25], [1.94, 13.48, 8.35], [3.87, 12.75, 8.46], [1.94, 14.9, 9.86], [1.94, 12.23, 10.26], [0.0, 11.62, 10.46], [1.94, 13.99, 11.67], [0.0, 13.4, 11.81], [0.0, 10.72, 12.28], [0.0, 12.26, 13.62], [1.94, 12.93, 13.62], [0.0, 10.72, 14.97], [0.0, 13.4, 15.43], [1.94, 13.99, 15.57], [3.87, 11.61, 16.81], [1.94, 12.2, 16.95], [1.94, 14.88, 17.41], [1.94, 13.34, 18.76], [0.0, 12.67, 18.76], [1.94, 14.88, 20.1], [1.94, 12.2, 20.57], [3.87, 11.61, 20.71], [1.94, 13.99, 21.94], [0.0, 13.4, 22.08], [0.0, 10.72, 22.55], [0.0, 12.26, 23.89], [1.94, 12.93, 23.89], [0.0, 10.72, 25.24], [0.0, 13.4, 25.71], [1.94, 13.99, 25.85], [3.87, 11.68, 27.07], [1.94, 12.26, 27.25], [1.94, 14.94, 27.89], [1.94, 12.82, 29.48], [3.88, 12.31, 29.11], [1.94, 14.27, 30.8], [1.94, 11.44, 30.91], [3.88, 10.85, 30.69], [1.93, 16.82, 6.79], [3.87, 17.38, 6.52], [3.87, 20.18, 7.25], [3.87, 18.6, 8.35], [1.94, 17.87, 8.46], [0.0, 20.02, 9.86], [3.87, 17.35, 10.26], [1.94, 16.74, 10.46], [0.0, 19.11, 11.67], [1.94, 18.52, 11.81], [1.94, 15.84, 12.28], [1.94, 17.38, 13.62], [0.0, 18.05, 13.62], [1.94, 15.84, 14.97], [1.94, 18.52, 15.43], [0.0, 19.11, 15.57], [1.94, 16.73, 16.81], [0.0, 17.32, 16.95], [3.87, 20.0, 17.41], [3.87, 18.46, 18.76], [1.94, 17.79, 18.76], [3.87, 20.0, 20.1], [0.0, 17.32, 20.57], [1.94, 16.73, 20.71], [0.0, 19.11, 21.94], [1.94, 18.52, 22.08], [1.94, 15.84, 22.55], [1.94, 17.38, 23.89], [0.0, 18.05, 23.89], [1.94, 15.84, 25.24], [1.94, 18.52, 25.71], [0.0, 19.11, 25.85], [1.94, 16.83, 26.93], [3.87, 17.27, 27.07], [3.87, 20.0, 27.89], [3.87, 18.31, 29.1], [1.94, 17.81, 28.89], [3.87, 19.27, 30.84], [-0.0, 16.32, 30.13], [1.94, 15.83, 29.62], [3.87, 1.46, 6.79], [1.93, 2.02, 6.52], [1.94, 4.82, 7.25], [1.94, 3.24, 8.35], [3.87, 2.51, 8.46], [1.94, 4.66, 9.86], [1.94, 1.99, 10.26], [0.0, 1.38, 10.46], [1.94, 3.75, 11.67], [0.0, 3.16, 11.81], [0.0, 0.48, 12.28], [0.0, 2.02, 13.62], [1.94, 2.69, 13.62], [0.0, 0.48, 14.97], [0.0, 3.16, 15.43], [1.94, 3.75, 15.57], [3.87, 1.37, 16.81], [1.94, 1.96, 16.95], [1.94, 4.64, 17.41], [1.94, 3.1, 18.76], [0.0, 2.43, 18.76], [1.94, 4.64, 20.1], [1.94, 1.96, 20.57], [3.87, 1.37, 20.71], [1.94, 3.75, 21.94], [0.0, 3.16, 22.08], [0.0, 0.48, 22.55], [0.0, 2.02, 23.89], [1.94, 2.69, 23.89], [0.0, 0.48, 25.24], [0.0, 3.16, 25.71], [1.94, 3.75, 25.85], [0.0, 1.38, 27.03], [1.94, 1.95, 27.14], [1.94, 4.64, 27.74], [1.94, 3.09, 28.98], [-0.0, 2.59, 29.05], [1.94, 4.04, 30.7], [1.94, 0.97, 30.22], [3.87, 0.58, 29.7], [1.93, 6.58, 6.79], [3.87, 7.14, 6.52], [3.87, 9.94, 7.25], [3.87, 8.36, 8.35], [1.94, 7.63, 8.46], [0.0, 9.78, 9.86], [3.87, 7.11, 10.26], [1.94, 6.5, 10.46], [0.0, 8.87, 11.67], [1.94, 8.28, 11.81], [1.94, 5.6, 12.28], [1.94, 7.14, 13.62], [0.0, 7.81, 13.62], [1.94, 5.6, 14.97], [1.94, 8.28, 15.43], [0.0, 8.87, 15.57], [1.94, 6.49, 16.81], [0.0, 7.08, 16.95], [3.87, 9.76, 17.41], [3.87, 8.22, 18.76], [1.94, 7.55, 18.76], [3.87, 9.76, 20.1], [0.0, 7.08, 20.57], [1.94, 6.49, 20.71], [0.0, 8.87, 21.94], [1.94, 8.28, 22.08], [1.94, 5.6, 22.55], [1.94, 7.14, 23.89], [0.0, 7.81, 23.89], [1.94, 5.6, 25.24], [1.94, 8.28, 25.71], [0.0, 8.87, 25.85], [1.94, 6.49, 27.05], [-0.0, 7.05, 27.19], [-0.0, 9.75, 27.73], [0.0, 8.29, 29.01], [1.94, 7.49, 29.03], [3.87, 8.97, 30.81], [-0.0, 6.1, 30.93], [1.94, 6.08, 30.49], [-0.0, 15.47, 45.18], [1.93, 13.42, 45.46], [1.93, 13.42, 42.35], [-0.0, 15.47, 42.33], [-0.0, 15.46, 39.39], [1.93, 13.41, 39.39], [1.93, 13.44, 36.57], [-0.0, 11.38, 36.6], [-0.0, 15.1, 32.31], [1.93, 13.49, 33.76], [-0.0, 11.37, 45.18], [1.93, 9.32, 45.46], [1.93, 9.32, 42.35], [-0.0, 11.37, 42.33], [-0.0, 11.37, 39.39], [1.93, 9.32, 39.39], [1.93, 9.33, 36.54], [-0.0, 7.24, 36.44], [-0.01, 11.42, 33.83], [1.93, 9.38, 33.74], [-0.0, 7.28, 45.18], [1.93, 5.23, 45.46], [1.93, 5.23, 42.35], [-0.0, 7.27, 42.33], [-0.0, 7.27, 39.39], [1.93, 5.22, 39.39], [1.93, 5.2, 36.43], [-0.0, 3.09, 36.53], [-0.0, 7.48, 32.88], [1.93, 5.21, 33.62], [-0.0, 3.18, 45.18], [1.93, 1.13, 45.46], [1.93, 1.13, 42.35], [-0.0, 3.18, 42.33], [-0.0, 3.17, 39.39], [1.93, 1.12, 39.39], [1.93, 1.15, 35.72], [-0.0, -0.88, 36.48], [-0.0, 3.7, 31.98], [3.87, 1.1, 33.49], [-0.0, -0.92, 45.18], [1.93, 17.52, 45.46], [1.93, 17.51, 42.35], [-0.0, -0.92, 42.33], [-0.0, -0.92, 39.39], [1.93, 17.51, 39.39], [1.93, 17.5, 36.1], [-0.0, 15.53, 36.52], [1.94, 19.73, 32.09], [1.93, 17.11, 33.32]], "largest_force_eV_per_A": 0.043}, "notes_on_the_results": {"known_limit": "Against measurements of liquid metals on crystals with a gap, this method's works of separation did worse than predicting no change. They are those of ideal, clean faces, and can be many times the measured ones, above all on diamond, SiC and nitrides. Our DFT code often warns that a k-mesh, which is shifted off Γ, lacks the crystal's symmetry. For 107 bulk crystals with that warning, the HSE06 gaps were within 0.1 eV of VASP's. Its effect on the slabs is untested. ", "warnings": ["The Fermi level has reached r²SCAN's own conduction band, whose carriers hold it back, so the barriers are less sure. The edges are read just behind the relaxed atoms.", "A negative barrier's size isn't reliable, since the edges were corrected after the charge had settled, and the k-mesh misses the band's extremum. It means that there is little or no barrier, and that the other is about the gap.", "The joined cell has rearranged, moving an atom of Ta in Ta₃N₅ by 1.6 Å and an atom of Nd in NdS by 2.5 Å, and another search could end elsewhere."]}, "run_times": ["structure search with the learned potential PET-MAD and D3 (210 atoms): 426 s on 16 vCPUs (Intel Xeon).", "r²SCAN+rVV10 potentials and edges of a bulk crystal in our DFT code (16 atoms): 6 s on 16 vCPUs (AMD EPYC).", "HSE06 band edges of a bulk crystal in our DFT code (16 atoms): 13 s on 16 vCPUs (AMD EPYC).", "r²SCAN+rVV10 relaxation of a slab in our DFT code, 5 runs (50 to 210 atoms): 68 to 3,778 s each on 16 vCPUs (AMD EPYC).", "r²SCAN+rVV10 single point of a slab in our DFT code (210 atoms): 562 s on 60 vCPUs (AMD EPYC).", "r²SCAN+rVV10 single point of a slab in our DFT code, 2 runs (50 to 160 atoms): 47 to 172 s each on 16 vCPUs (AMD EPYC)."]}